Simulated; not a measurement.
{"film": "amorphous In–Sn oxide (In:Sn = 5:1)", "defect": "an oxygen vacancy", "series": "Oxygen vacancies in amorphous In–Sn oxide (In:Sn = 5:1), from site to site", "method": "Plane-wave PAW DFT in our DFT code, at the one k-point (¼, ¼, ¼) and at the film's own fixed lattice. r²SCAN found the structures, with the middle of a smooth cutoff at 330 eV in the searches and then at 540 eV. HSE06, DD-PBE0 and HISS are single points at those structures, at 510 eV. DD-PBE0 has 1/ε∞ = 0.242 of exact exchange, by the film's calculated ε∞, and HISS is a double range-separated hybrid. An even number of electrons was relaxed without spin, and then tested for a lower magnetic state in r²SCAN, but in the hybrids only at saddles with a narrow gap. \"HSE06, relaxed\" is no single point, but has each structure converged again in HSE06. At each charge DFT relaxed starting structures about the site, and for a full shell that stayed there a learned potential proposed more. The lowest form at the site was taken, which needn't be the lowest in the cell. Where hops were searched, it then settled, step by step, into any lower minimum that it reaches with its electrons kept, either over less than 0.2 eV or, if that minimum is no hop away, by a way no higher than its lowest hop. Values are for the settled form unless they say otherwise. A vacancy lies at that O site of the perfect film which is left over when all O are matched to those by the least movement, so it can move while trapped electrons stay on some of the same metals. An ionised one often settles at another site, and its main level then includes that move. Annealing, which wasn't done, would let an ionised one find lower sites and the glass close up further about it, and so raise its levels. Where no other start held two electrons, some moved metals or an O by 1 to 3 Å to make room for them, and how fast such a form arises is unknown. A hop moves an O or H by over 1.5 Å to another site, or changes what an H is bonded to. It keeps any trapped electrons at every minimum and saddle on its way, and in r²SCAN has a barrier back of at least 0.15 eV. Its barrier is r²SCAN's highest saddle over the start, with no zero-point energy or correction for images. Where it has several, those within 0.1 eV of that one were tested too, and some lower ones, as where its prefactor is large. Its rate adds the waiting time over any of them that lengthens the wait by a quarter or more in some method. An untested one may still be the slowest. A rate is along that one way, and counts no time in any minimum but the start. A hop's end may fall further. A single hop may be undone, so these aren't the activation energies of diffusion. Climbing-image nudged elastic bands (NEBs) ran towards the likeliest neighbouring minima. A saddle was sought at each hump, and any that converged was relaxed down both sides, until saddles, or NEBs with no hump, joined the two ends, or a few rounds had run. The lowest hops found are given, with each sort of end in turn. Rates are from harmonic transition-state theory with quantum modes and no thermal expansion, times Skodje and Truhlar's tunnelling factor for a parabolic barrier. A prefactor is one saddle's rate divided by exp(−barrier/kT), so it includes the zero-point energy, which the barrier leaves out. Every method's rate has r²SCAN's prefactor, in which any other mode within 15 cm⁻¹ of zero counts as 15. The modes are the whole cell's, at the lower cutoff. Structures and charges are r²SCAN's. A metal counts as bonded to O and to H within 2.65 and 2.45 Å for In and 2.6 and 2.35 Å for Sn. A bond to O is broken or made if it passes that by 0.15 Å on both sides. Coordinates are in Å from the O, the vacant site, the H or the middle of two H.", "film's_making": "The film is modelled by 6 cubic and periodic cells of 155 atoms, with no surface and no hydrogen of their own. They're fully oxidised (In at +3, Sn at +4), so no cation dopes them, and they have no carriers. A learned potential cooled each from a melt, at 30 K/ps from 1,900 to 700 K, at no pressure. Its cations began mixed at random, and cells so small can't show whether they would separate. 3 more of this film's cells were dropped for beginning to crystallise. r²SCAN relaxed the cells to zero pressure, though a cube keeps a shear stress, mostly of 1 to 2 GPa, and aged them: it put a vacancy (neutral, and +2) or a proton at each O, or a hydride beside each metal atom, relaxed, undid that and relaxed again, and kept forms that were over 0.04 eV lower with no O–O or metal–metal bond. A wider search can still find lower ones. A sputtered or ALD film isn't made so, and its structure may differ.", "known_errors": "A random sample of defects was repeated, across some tens of amorphous oxides of In or Sn with various other cations. At the same structures, 55 r²SCAN barriers differed in VASP by 0.04 eV (root mean square; 5% of their mean). Against the RPA at the same structures, 227 barriers differed by 14% of their mean in r²SCAN, 8% in HSE06, 7% in DD-PBE0 and 18% in HISS (root mean squares). On average r²SCAN's were 7% lower, and HISS's 7% higher. The following tests are of the same methods in amorphous In–Ga–Zn oxides, and not in this film. At 34 sites r²SCAN's search was repeated with twice the effort and another seed. Of their 50 lowest barriers, 37 stayed within 0.05 eV. The rest moved by a median of 24%, and three several-fold, mostly as the defect began in another form. At the full cutoff and with opposite finite differences, 12 hops' r²SCAN prefactors moved by 0.08 of a decade (root mean square; 20%), but the harmonic approximation itself wasn't tested. Converged again in cells eight times as large, in r²SCAN at the lower cutoff, 61 barriers moved by 0.10 eV (root mean square; 12% of their mean), and most where the defect rearranges the film widely. Nine more had saddles whose filled level lay over r²SCAN's conduction edge or within 0.3 eV of it, and at least four of those ionised. Even with their electrons kept at the defect, the nine fell by 25% on average (17% in HSE06 at those structures), and two by over 75%. ", "lab_check": "Nothing that this method gives for defects in this film has been checked against measurements. Against six measured amorphous oxides with Sn or Mg, HSE06's gaps were on average 31% too narrow, and HISS's and DD-PBE0's 12 and 15% off (root mean squares). What follows is of the same method in oxides of In, Ga and Zn alone. We found no measured barrier or rate that is known to be this defect's, so these values are unchecked. Models of films' anneals and transistors' drift that were built on like calculations have missed their tests against measurements.", "cell": {"atoms": "In50 Sn10 O95", "side_Å": 12.63, "film's_density_g/cm³": 6.92}, "site": "cell 1, site 142 (In4), an O that was chosen at random, apart from its cell's others", "charges": [{"charge": "+2", "start": {"vacant_O_site_in_the_perfect_film": {"its_metals_(and_how_many_O_each_has)": "In at 2.14 Å (5 O), In at 2.16 Å (6 O), In at 2.20 Å (6 O), In at 2.26 Å (6 O)", "Bader_charge_e": -1.29, "electron's_potential_energy_over_the_mean_at_O_eV": -0.17}}, "search": "11 relaxations at neighbouring places, 8 NEBs and 8 saddles", "hops": [{"hop": "the vacancy moves", "saddles_on_the_way": 1, "film's_change": {"furthest_move": "O by 2.86 Å", "move_over_0.5_Å": "5 O and 2 In", "bonds_broken": "4 In–O and 1 Sn–O", "bonds_made": "6 In–O"}, "saddle": {"its_unstable_mode_moves_most": "O", "moving_O's_metals": "In at 2.00 Å (5 O), In at 2.11 Å (6 O), In at 2.13 Å (6 O)", "atoms_within_3.5_Å_of_the_moving_O_xyz": "O 0.00 0.00 0.00; In -0.03 1.89 0.65; In 1.55 -1.42 0.24; In -1.75 -0.81 -0.89; O -0.41 -2.40 -0.29; O 1.38 0.88 2.03; O -0.97 -0.16 -2.68; O -1.10 2.44 -1.09; O -2.61 -0.93 1.05; O 2.67 -0.53 -1.36; O 1.02 -2.15 2.25; In -1.27 -2.46 1.80", "imaginary_wavenumber_cm⁻¹": 60}, "end": {"metals_about_the_emptied_site": "In3"}, "end_over_the_start_eV": {"r²SCAN": -2.02, "HSE06": -1.93, "DD-PBE0": -1.94, "HISS": -1.96, "HSE06, relaxed": -1.87}, "barrier_eV": {"r²SCAN": 0.33, "HSE06": 0.35, "DD-PBE0": 0.35, "HISS": 0.36, "HSE06, relaxed": 0.42}, "barrier's_range_across_methods": {"eV": 0.09, "percent_of_their_mean": 25}, "zero-point_change_eV": -0.02, "rates": {"100 °C": {"prefactor_THz": 2.1, "log10_of_the_rate_per_second": {"r²SCAN": 7.9, "HSE06": 7.5, "DD-PBE0": 7.6, "HISS": 7.5, "HSE06, relaxed": 6.6}, "range_in_decades": 1.2}, "250 °C": {"prefactor_THz": 2.0, "log10_of_the_rate_per_second": {"r²SCAN": 9.1, "HSE06": 8.9, "DD-PBE0": 8.9, "HISS": 8.9, "HSE06, relaxed": 8.2}, "range_in_decades": 0.9}, "400 °C": {"prefactor_THz": 1.9, "log10_of_the_rate_per_second": {"r²SCAN": 9.8, "HSE06": 9.6, "DD-PBE0": 9.7, "HISS": 9.6, "HSE06, relaxed": 9.1}, "range_in_decades": 0.7}}}, {"hop": "the vacancy moves", "saddles_on_the_way": 1, "film's_change": {"furthest_move": "O by 1.66 Å", "move_over_0.5_Å": "3 O and 2 In", "bonds_broken": "4 In–O", "bonds_made": "5 In–O"}, "saddle": {"its_unstable_mode_moves_most": "O", "moving_O's_metals": "In at 2.15 Å (5 O), In at 2.37 Å (6 O), In at 2.45 Å (6 O)", "atoms_within_3.5_Å_of_the_moving_O_xyz": "O 0.00 0.00 0.00; In -2.14 -0.24 -0.08; In 1.50 -0.77 -1.67; In -0.11 1.00 2.23; O 1.98 0.48 1.85; In 1.32 -1.64 1.79; O -2.14 0.54 1.88; In -0.59 2.74 -0.87; In 2.25 1.92 0.34; O 0.13 -2.34 -1.93; O 0.26 2.77 1.20; O -2.48 1.65 -1.02; O 2.42 -2.06 0.00; O 3.14 0.44 -0.90; O -2.51 -1.90 -1.24; O -0.15 -1.14 3.24", "imaginary_wavenumber_cm⁻¹": 111}, "end": {"metals_about_the_emptied_site": "In4"}, "end_over_the_start_eV": {"r²SCAN": 0.13, "HSE06": 0.17, "DD-PBE0": 0.17, "HISS": 0.18, "HSE06, relaxed": 0.25}, "barrier_eV": {"r²SCAN": 0.35, "HSE06": 0.45, "DD-PBE0": 0.44, "HISS": 0.53, "HSE06, relaxed": 0.51}, "barrier's_range_across_methods": {"eV": 0.18, "percent_of_their_mean": 39}, "zero-point_change_eV": -0.03, "rates": {"100 °C": {"prefactor_THz": 13.0, "log10_of_the_rate_per_second": {"r²SCAN": 8.4, "HSE06": 7.1, "DD-PBE0": 7.2, "HISS": 5.9, "HSE06, relaxed": 6.2}, "range_in_decades": 2.4}, "250 °C": {"prefactor_THz": 12.0, "log10_of_the_rate_per_second": {"r²SCAN": 9.7, "HSE06": 8.8, "DD-PBE0": 8.8, "HISS": 8.0, "HSE06, relaxed": 8.1}, "range_in_decades": 1.7}, "400 °C": {"prefactor_THz": 11.0, "log10_of_the_rate_per_second": {"r²SCAN": 10.4, "HSE06": 9.7, "DD-PBE0": 9.8, "HISS": 9.1, "HSE06, relaxed": 9.2}, "range_in_decades": 1.3}}}, {"hop": "the vacancy moves", "saddles_on_the_way": 1, "film's_change": {"furthest_move": "O by 2.07 Å", "move_over_0.5_Å": "1 O and 1 In", "bonds_broken": "4 In–O", "bonds_made": "4 In–O"}, "saddle": {"its_unstable_mode_moves_most": "O", "moving_O's_metals": "In at 1.97 Å (4 O), In at 2.08 Å (5 O)", "atoms_within_3.5_Å_of_the_moving_O_xyz": "O 0.00 0.00 0.00; In 0.37 1.93 -0.14; In 1.30 -1.52 -0.56; O -0.14 -2.72 0.34; In -1.37 -1.90 1.76; O -2.63 -1.28 -0.58; O 2.30 -0.25 -1.98; O -2.48 1.90 0.17; O -1.99 -0.10 2.50; O 0.17 2.61 1.86; In -2.81 0.64 -1.43; In -0.25 0.98 3.16; O -0.59 -1.77 -2.87; O 2.75 -1.85 0.98; O 0.44 -1.73 2.98", "imaginary_wavenumber_cm⁻¹": 81}, "end": {"metals_about_the_emptied_site": "In4"}, "end_over_the_start_eV": {"r²SCAN": 0.18, "HSE06": 0.16, "DD-PBE0": 0.17, "HISS": 0.12, "HSE06, relaxed": 0.22}, "barrier_eV": {"r²SCAN": 0.54, "HSE06": 0.55, "DD-PBE0": 0.55, "HISS": 0.61, "HSE06, relaxed": 0.58}, "barrier's_range_across_methods": {"eV": 0.07, "percent_of_their_mean": 11}, "zero-point_change_eV": -0.01, "rates": {"100 °C": {"prefactor_THz": 42.0, "log10_of_the_rate_per_second": {"r²SCAN": 6.3, "HSE06": 6.2, "DD-PBE0": 6.2, "HISS": 5.5, "HSE06, relaxed": 5.7}, "range_in_decades": 0.9}, "250 °C": {"prefactor_THz": 44.0, "log10_of_the_rate_per_second": {"r²SCAN": 8.4, "HSE06": 8.3, "DD-PBE0": 8.3, "HISS": 7.8, "HSE06, relaxed": 8.0}, "range_in_decades": 0.6}, "400 °C": {"prefactor_THz": 44.0, "log10_of_the_rate_per_second": {"r²SCAN": 9.6, "HSE06": 9.5, "DD-PBE0": 9.5, "HISS": 9.1, "HSE06, relaxed": 9.3}, "range_in_decades": 0.5}}}]}, {"charge": "0", "start": {"vacant_O_site_in_the_perfect_film": {"its_metals_(and_how_many_O_each_has)": "In at 2.14 Å (5 O), In at 2.16 Å (6 O), In at 2.20 Å (6 O), In at 2.26 Å (6 O)", "Bader_charge_e": -1.29, "electron's_potential_energy_over_the_mean_at_O_eV": -0.17}, "trapped_electrons": {"of_the_highest_filled_level": "In with 3 O has 23% (and gains 0.77 e), In with 4 O has 9% (and gains 0.28 e)", "closest_of_those_metals": "In–In at 2.82 Å, against 3.25 in the perfect film"}}, "search": "12 relaxations at neighbouring places, 9 NEBs and 14 saddles", "ionising": "It can give electrons to the conduction band. In r²SCAN the lowest such way found has its top 0.05 eV over the start. That is only an upper bound, and has no rate, since the band lies well over its true edge at this k-point.", "hops": "None with a converged saddle and its electrons trapped all the way was found within about 3.5 eV, which doesn't show that there is none.", "notes": ["The search went on past any minimum in which its electrons stayed on the same two metals, or in the same lone pair of a Sn, Sb or Ge, and counted that as its own site."]}], "note_on_the_runs": "A run of rough relaxations has up to four, with the time of all and the steps of the longest.", "run_times": ["rough r²SCAN relaxations of a search, in our DFT code, 6 runs (154 atoms): 426 to 1,370 s each on 4 vCPUs (AMD EPYC, Intel Xeon).", "rough r²SCAN bands, with their saddles and descents, in our DFT code, 17 runs (154 atoms): 463 to 3,324 s each on 4 vCPUs (AMD EPYC, Intel Xeon).", "r²SCAN saddle search and single point, in our DFT code, 4 runs (154 atoms): 249 to 558 s each on 8 vCPUs (AMD EPYC, Intel Xeon).", "single points in HSE06, DD-PBE0, HISS, with the search for lower states, in our DFT code, 6 runs (154 atoms): 616 to 833 s each on 16 vCPUs (AMD EPYC, Intel Xeon).", "HSE06 saddle search and single point, in our DFT code, 3 runs (154 atoms): 831 to 884 s each on 16 vCPUs (AMD EPYC).", "r²SCAN relaxation and single point, in our DFT code, 3 runs (154 atoms): 115 to 199 s each on 8 vCPUs (AMD EPYC).", "HSE06 relaxation and single point, in our DFT code, 3 runs (154 atoms): 579 to 719 s each on 16 vCPUs (Intel Xeon).", "the whole cell's rough r²SCAN force constants, by finite differences, in our DFT code, 4 runs (154 atoms): 5,015 to 8,126 s each on 16 vCPUs (Intel Xeon)."]}